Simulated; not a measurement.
{"material": "Pm-3m YPd₃(110) on P-4m2 InGaP₂(100) [zincblende (110)]", "family": "metals on semiconductors and insulators", "design": {"substrate": "InGaP2", "film": "YPd3", "fit": 1}, "method": "One abrupt interface between two stoichiometric slabs in vacuum, at 0 K, with the film strained to the substrate. Indices are on the axes of each space group's standard setting. Each crystal was relaxed beforehand in r²SCAN+rVV10 in VASP. The learned potential PET-MAD ranked its faces and endings, and with D3 chose the arrangement, and but for magnetic metals and some other magnets set the film's thinning and inner displacements and each slab's far face, which DFT holds as they are. r²SCAN+rVV10 in our DFT code (PAW, 480 eV, dipole correction) relaxed up to 6 Å on each side of the interface, and the same atoms of each slab alone, for up to three pairs of endings. The values are those of the pair with the highest work of separation less the cost of its two cuts, which is the potential's less what the bare slabs gain in DFT. Band edges are those of the unstrained bulk crystals in HSE06, plus any spin–orbit shift from r²SCAN in VASP, lined up by the atoms' potentials in each slab's middle, and followed to the interface along any field there.", "check_against_measurements": {"summary": "The barriers were compared with published measurements on 249 pairs, whatever face was measured and with a pair's two barriers related by its measured gap, and were 0.45 eV off for electrons and 0.53 for holes (root mean square), with the largest misses on wide gaps. Their differences between two substrates under one metal beat predicting none, though for electrons only narrowly without the gaps of over 5 eV, but those between two metals on one substrate didn't: they were 0.44 eV off against 0.38, though 70% of those measured at 0.2 eV or more had the right sign. The works were compared with those of 62 pairs, mostly from liquid drops on ceramics or glass and then raised by 28% (the median by which the solid metals' calculated surface energies exceed their liquids' measured surface tensions), and were 0.76 J/m² too high on average, most of all on nitrides, SiC and diamond, and their differences were worse than predicting none (1.04 against 0.54 J/m²). The dipole is unchecked. Where two metals' barriers were calculated to differ by 0.65 eV or more, the measured difference was typically a third of that, so a ranking of metals is the calculation's, and may not hold in real contacts. The 25 electron barriers that were calculated at 0.6 eV or less, with 1.5 eV or more for holes, were 0.5 eV too low on average. About a fifth of the library was added after this comparison: most of its magnets, ordered alloys and semimetals, every crystal of over 24 atoms, and those with Pr, Nd or a noble gas. Eleven electron barriers with those metals, seven of them Cr's, were then 0.77 eV off, or 0.43 without Cr on BN, which was 2.2 eV too low. Three more were stopped unfinished.", "properties": {"electron barrier": {"bar": "missed, with an error in a change of substrate of 0.63 eV, against a bar of 0.40 and 1.31 for predicting no change", "least_change_taken_as_resolved": "0.65 eV"}, "hole barrier": {"bar": "missed, with an error in a change of substrate of 0.80 eV, against a bar of 0.40 and 1.71 for predicting no change", "least_change_taken_as_resolved": "0.8 eV"}}, "failed": {"a barrier's change between two metals on one substrate": "an error of 0.44 eV, against a bar of 0.40 and 0.38 for predicting no change", "work of separation": "an error in a change of 1.04 J/m², against a bar of 0.45 and 0.54 for predicting no change"}}, "known_limit": "Against measurements of liquid metals on crystals with a gap, this method's works of separation did worse than predicting no change. They are those of ideal, clean faces, and can be many times the measured ones, above all on diamond, SiC and nitrides.", "warnings": ["Under this face, InGaP₂'s ordered cell has planes with unlike shares of In and Ga, where a random alloy's are alike. So its bare levels and the values belong to this ordering and ending, and needn't be the alloy's.", "InGaP₂ is a small ordered cell, which stands for a crystal whose mixed atoms are usually disordered. Its gap and band edges may differ from a random one's by a few tenths of an eV.", "Nothing tests how far the two crystals would react in time, or whether this interface could be grown. Other faces, endings or oxygen contents can give very different values."], "substrate": {"formula": "InGaP2", "space_group": "P-4m2", "lattice_lengths_A": [3.985, 3.985, 5.709], "face": "(100)", "cells_in_the_ending": 1, "outer_planes_before_relaxing": "InP, GaP at 2.0 Å", "on_the_relaxed_bare_face": "each element's outermost atom lies at a depth of 0.0 Å for P, 0.6 Å for In and 2.1 Å for Ga", "hse06_gap_eV": 1.78, "r2scan_rvv10_gap_without_spin_orbit_coupling_eV": 1.39, "spin_orbit_coupling_included": true, "bare_ionisation_energy_eV": 5.42, "bare_electron_affinity_eV": 3.64}, "film": {"formula": "YPd3", "space_group": "Pm-3m", "lattice_lengths_A": [4.083, 4.083, 4.083], "face": "(110)", "cells_in_the_ending": 1, "outer_planes_before_relaxing": "Pd₂, YPd at 1.4 Å, Pd₂ at 2.9 Å", "on_the_relaxed_bare_face": "each element's outermost atom lies at a depth of 0.0 Å for Pd and 1.3 Å for Y", "note": "The lattice lengths are the unstrained crystal's, and the bare levels the strained film's.", "bare_work_function_eV": 4.45}, "fit": "1 cell of YPd₃(110) on 1 of InGaP₂(100), with [001] along [010], in 22.7 Å² and 40 atoms; the film is strained by −1.1% and −2.4% in the plane and +1.9% along its normal", "values": {"electron_barrier_eV": 1.14, "hole_barrier_eV": 0.64, "work_of_separation_J_per_m2": 2.55, "shortest_distance_across_A": 2.27, "interface_dipole_eV": -0.33}, "standard_errors": {}, "definitions": {"electron_barrier_eV": "The substrate's conduction edge less the Fermi level.", "hole_barrier_eV": "The Fermi level less the substrate's valence edge.", "work_of_separation_J_per_m2": "The energy to part the interface into two relaxed slabs, with the film still strained.", "shortest_distance_across_A": "The shortest distance between an atom of the substrate and one of the film.", "interface_dipole_eV": "How far joining raises the film's levels against the substrate's, from where a common vacuum level puts them."}, "search": ["the learned potential PET-MAD, with D3's dispersion, relaxed 64 placings of 6 pairs of endings, and has a work of separation of 2.55 J/m² for this one", "InGaP₂ ends, before relaxing and in one cell of its face, in InP, GaP at 2.0 Å", "YPd₃ ends, before relaxing and in one cell of its face, in Pd₂, YPd at 1.4 Å, Pd₂ at 2.9 Å", "InGaP₂'s indices are on its ordered cell's axes, and its (100) is the (110) face of its parent zincblende"], "other_endings": ["in the same DFT with InGaP₂ ending in GaP, InP at 2.0 Å, which ranks 0.22 J/m² behind: electron barrier 0.86 eV, hole barrier 0.92 eV, dipole −0.40 eV and work of separation 2.34 J/m², with a bare ionisation energy of 5.76 eV for InGaP₂ and Pd–P nearest across (its joined cell's furthest atom, of P, moved 0.21 Å)", "in the same DFT with YPd₃ ending in Pd, YPd at 1.4 Å, Pd₂ at 2.9 Å (the cut goes through a plane of Pd₂, and leaves it partly filled, with Pd), which ranks 0.23 J/m² behind: electron barrier 1.17 eV, hole barrier 0.61 eV, dipole −0.92 eV and work of separation 2.38 J/m², with a bare work function of 3.88 eV for YPd₃ and Pd–P nearest across (its joined cell's furthest atom, of Pd, moved 0.29 Å)"], "bonding": "shortest distance across 2.27 Å (Pd–P, the film's atom first); contacts within 1.17 times their covalent radii and 0.7 Å of both atoms' shortest: Pd–P 8.8 per nm² at 2.27–2.28 Å, Pd–In 22.0 per nm² at 2.67–2.90 Å", "structure": {"cell_A": [[3.985, 0.0, 0.0], [0.0, 5.709, 0.0], [0.0, 0.0, 48.0]], "symbols": "Ga P In P Ga P In P Ga P In P Ga P In P Ga P In P Ga P In P Y Pd Pd Pd Y Pd Pd Pd Y Pd Pd Pd Y Pd Pd Pd", "substrate_atoms": 24, "positions_from_the_learned_potential_A": [[1.99, 2.5, 7.65], [3.98, 1.45, 6.96], [0.0, 0.02, 9.09], [1.99, 4.18, 9.27], [1.99, 2.84, 11.24], [0.0, 1.52, 11.18], [0.0, 0.0, 13.2], [1.99, 4.16, 13.2], [1.99, 2.85, 15.19], [0.0, 1.55, 15.19], [0.0, 0.0, 17.19], [1.99, 4.16, 17.19], [1.99, 2.85, 19.18], [0.0, 1.55, 19.18], [0.0, 0.0, 21.17], [1.99, 4.16, 21.17], [1.99, 2.85, 23.16], [0.0, 1.55, 23.16], [3.98, 0.01, 25.18], [1.99, 4.18, 25.12], [1.99, 2.87, 27.08], [3.98, 1.56, 27.17], [3.97, 0.2, 29.28], [1.96, 4.0, 29.15], [3.97, 0.89, 41.04], [3.97, 3.74, 40.98], [1.98, 5.18, 39.68], [1.98, 2.3, 39.68], [3.97, 3.74, 38.15], [3.97, 0.89, 38.2], [1.98, 2.31, 36.7], [1.98, 5.17, 36.7], [3.97, 0.89, 35.23], [3.97, 3.74, 35.23], [1.98, 5.15, 33.81], [1.98, 2.33, 33.78], [3.97, 3.71, 32.26], [3.97, 0.93, 32.33], [1.97, 2.33, 30.76], [1.98, 5.35, 31.02]], "relaxed_positions_A": [[1.99, 2.5, 7.65], [3.98, 1.45, 6.96], [0.0, 0.02, 9.09], [1.99, 4.18, 9.27], [1.99, 2.84, 11.24], [0.0, 1.52, 11.18], [0.0, 0.0, 13.2], [1.99, 4.16, 13.2], [1.99, 2.85, 15.19], [0.0, 1.55, 15.19], [0.0, 0.0, 17.19], [1.99, 4.16, 17.19], [1.99, 2.85, 19.18], [0.0, 1.55, 19.18], [0.0, 0.0, 21.17], [1.99, 4.16, 21.17], [1.99, 2.85, 23.16], [0.0, 1.55, 23.16], [3.98, 0.0, 25.16], [1.99, 4.18, 25.14], [2.0, 2.9, 27.12], [3.98, 1.57, 27.14], [4.02, 0.66, 29.49], [1.51, 3.83, 29.26], [4.02, 0.88, 41.07], [4.02, 3.73, 41.0], [2.03, 5.18, 39.7], [2.02, 2.29, 39.7], [4.02, 3.73, 38.17], [4.02, 0.88, 38.23], [2.02, 2.3, 36.72], [2.02, 5.16, 36.73], [4.01, 0.88, 35.29], [4.02, 3.73, 35.25], [2.02, 5.16, 33.8], [2.02, 2.3, 33.8], [4.02, 3.71, 32.34], [4.02, 0.89, 32.35], [2.0, 2.24, 30.82], [2.07, 5.26, 30.94]], "largest_force_eV_per_A": 0.026}, "run_times": ["structure search with the learned potential PET-MAD and D3 (40 atoms): 94 s on 16 vCPUs (Intel Xeon).", "r²SCAN+rVV10 potentials and edges of a bulk crystal in our DFT code (4 atoms): 5 s on 16 vCPUs (AMD EPYC).", "HSE06 band edges of a bulk crystal in our DFT code (4 atoms): 8 s on 16 vCPUs (AMD EPYC).", "r²SCAN+rVV10 relaxation of a slab in our DFT code, 7 runs (16 to 40 atoms): 46 to 194 s each on 16 vCPUs (Intel Xeon).", "r²SCAN+rVV10 single point of a slab in our DFT code, 7 runs (16 to 40 atoms): 24 to 136 s each on 16 vCPUs (Intel Xeon)."]}